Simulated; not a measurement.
{"series": "Adsorption of AsH3 on rutile TiO₂(110)", "what_changes": "how the surface is ended", "about": "These values are gathered from the members' own records, and the series may have further members that aren't given here. A pair of members is compared in the methods that have both. The methods disagree on it if two put it in opposite orders, each by more than any stated margin, and it's otherwise too close to tell if one is within that margin. Signs are counted likewise. A percentage is null where the mean size is within the margin. Agreement between methods doesn't show that they're right.", "quantities": [{"quantity": "adsorption energy, in eV", "methods_and_checks": ["Plane-wave PAW DFT, with one adsorbate in a periodic slab's cell. A learned potential proposed the poses, r²SCAN+rVV10 relaxed the best, and the other functionals took its lowest structure, which they relaxed again on metals and left as it was elsewhere, so another form may be lower in them. Each value is for the lowest structure found in which the adsorbate stays whole, counted from the clean slab and the free adsorbate, and is negative for binding. A member that reacted in every start, or in effect in its lowest structure, is missing. Reactions weren't searched for and no barrier was calculated, so a member with no remark on a lower product may be only metastable too. Members can also differ in their cell, as each one's coverage shows, and unlike surfaces in their slab's thickness and in how fully they're ended."], "members": [{"member": "bare rutile TiO₂(110)", "note": "0.9 per nm²; As bonded to the surface's Ti at 2.83 Å; its class is unchecked against measurements", "r²SCAN+rVV10": -0.68, "rev-vdW-DF2": -0.58, "RPBE-D3": -0.63, "HSE06-D3": -0.86, "ωB97M-V": -0.7}, {"member": "chlorinated rutile TiO₂(110), with 2.6 terminal Cl and 2.6 bridging Cl per nm²", "note": "0.9 per nm²; As bonded to the surface's Ti at 2.83 Å; its class is unchecked against measurements", "r²SCAN+rVV10": -0.82, "rev-vdW-DF2": -0.68, "RPBE-D3": -0.72, "HSE06-D3": -1.02, "ωB97M-V": -0.88}, {"member": "fluorinated rutile TiO₂(110), with 5.2 terminal F and 5.2 bridging F per nm²", "note": "0.9 per nm²; no bond to the surface; counted from a metastable form of the clean slab; its class is unchecked against measurements", "r²SCAN+rVV10": -0.2, "rev-vdW-DF2": -0.16, "RPBE-D3": -0.22, "HSE06-D3": -0.29, "ωB97M-V": -0.21}], "agreement": {"margin": 0.05, "all methods": {"on_each_member's_sign": {"agree": 3, "disagree": 0}, "on_each_pair's_order": {"agree": 3, "disagree": 0}}, "rev-vdW-DF2 against r²SCAN+rVV10": {"on_each_member's_sign": {"agree": 3, "disagree": 0}, "on_each_pair's_order": {"agree": 3, "disagree": 0}, "mean_difference": 0.0933, "mean_absolute_difference_as_percent_of_the_mean_size": 16.5, "mean_absolute_difference_in_changes_between_members_as_percent_of_their_mean_size": 16.1}, "RPBE-D3 against r²SCAN+rVV10": {"on_each_member's_sign": {"agree": 3, "disagree": 0}, "on_each_pair's_order": {"agree": 3, "disagree": 0}, "mean_difference": 0.0433, "mean_absolute_difference_as_percent_of_the_mean_size": 10.0, "mean_absolute_difference_in_changes_between_members_as_percent_of_their_mean_size": 19.4}, "HSE06-D3 against r²SCAN+rVV10": {"on_each_member's_sign": {"agree": 3, "disagree": 0}, "on_each_pair's_order": {"agree": 3, "disagree": 0}, "mean_difference": -0.157, "mean_absolute_difference_as_percent_of_the_mean_size": 27.6, "mean_absolute_difference_in_changes_between_members_as_percent_of_their_mean_size": 17.7}, "ωB97M-V against r²SCAN+rVV10": {"on_each_member's_sign": {"agree": 3, "disagree": 0}, "on_each_pair's_order": {"agree": 3, "disagree": 0}, "mean_difference": -0.03, "mean_absolute_difference_as_percent_of_the_mean_size": 5.3, "mean_absolute_difference_in_changes_between_members_as_percent_of_their_mean_size": 8.1}}}]}